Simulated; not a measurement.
{"property": "nucleation of a metal on a surface: a small cluster, flat against heaped", "metal": "Al", "atoms": 4, "substrate": "Ru(0001)", "series": ["Al clusters on Ru(0001), by the number of atoms", "Clusters of 4 atoms on Ru(0001), by the metal", "Clusters of 4 Al atoms, by the substrate"], "slab": "The slab was cut from the bulk crystal, and its lowest 32 atoms are held. Its cell has 64 atoms.", "method": "Plane-wave PAW DFT in our DFT code, with a dipole correction, a 3×3 k-mesh and 0.15 eV of Gaussian smearing, from which the energies are extrapolated to none. r²SCAN+rVV10 (cutoff 450 eV) chose the structures. RPBE (420 eV) and PBEsol (420 eV) relaxed those again wherever they give a value, with no wider search. Each of these has its own lattice constant, with r²SCAN+rVV10's c/a. r²SCAN+rVV10 in VASP (600 eV) gives single points on r²SCAN+rVV10's structures, for which two starts of the spins were tried. In our DFT code each final energy had a search for lower electronic states with collinear spins, which doesn't try every magnetic order. There is no spin–orbit, zero-point or thermal term, and no vibrations were calculated. The free atom is in each method's lowest state, which needn't be the real atom's.", "search": "The learned potentials PET-MAD-S v1.6.0 and PET-OMat-S v1.0.0 (with D3) relaxed 200 random, grown and altered starts, and any that split or came within 4.3 Å of its periodic image was dropped. r²SCAN+rVV10 at 450 eV on a 2×2 k-mesh shifted off Γ began to relax 16 of their low structures, and went on with 7, of which 3 had the full settings. A potential also chose some of the relaxations' steps, but every structure here ends on DFT's own forces (at most 0.06 eV/Å, or 0.08 in the other relaxed methods).", "definitions": "A cluster is heaped if an atom sits on top of others, or stands over 1.2 Å above one and clearly further from the slab, so an upright one counts. Any other is called flat, and can be tilted, puckered or even three-dimensional. Either may be a saddle. One under which a bond of the slab has parted counts apart, as reacted. Reactions, alloying and defects weren't searched for. But for their difference, the energies are of the lower of flat and heaped, and a positive binding is a gain.", "known_errors": "This method missed our own marks against measurements. In r²SCAN+rVV10, dimers' binding on metals had a median error of 47% (0.09 eV; always guessing the measured median gives 34%), too strong in 6 of 14, with the right sign in 10 of 11 changes over 0.1 eV. Lone atoms' binding, nearly all on metals, had a median error of 26% (0.53 eV; always guessing the measured median gives 15%), too strong in 21 of 26, with the right sign in 48 of 62 changes over 0.1 eV. Whether the flat cluster of six is the lower gave the observed wetting in 50 of 59 pairs, and wrongly said 'wets' in 9 and 'does not wet' in 0, while guessing that metals alone are wetted gets 50. No nitride, silica or passivated face was among these. A search of twice the effort from another seed, on 25 random pairs of this sort, ended over 0.1 eV lower for 8 of 129 structures and as much higher for 1 (by at most 1.2 eV, or 11% of that one's binding against free atoms). It found 6 forms that the first hadn't, and missed 3. With a denser mesh (and a metal one layer thicker) or a wider sheet, the binding per atom of 12 clusters of four against free atoms moved by at most 0.09 eV (2%). Heaped less flat moved by at most 0.11 eV (10% of its mean size), but for one case whose new search missed the lowest heap, by 2.0 eV.", "doubts": ["Some of these results are doubtful; see the notes after them."], "energies_eV": {"heaped less flat, for the whole cluster (positive if flat is lower)": {"r²SCAN+rVV10": 1.71, "RPBE": 1.33, "PBEsol": 1.63}, "binding per atom, against lone adatoms": {"r²SCAN+rVV10": 0.15, "RPBE": 0.16, "PBEsol": 0.17}, "binding of the last atom, against a lone adatom": {"r²SCAN+rVV10": 0.13, "RPBE": 0.15, "PBEsol": 0.15}, "energy per atom over the bulk metal": {"r²SCAN+rVV10": -0.92, "RPBE": -0.74, "PBEsol": -0.86}, "binding per atom, against free atoms": {"r²SCAN+rVV10": 4.66, "RPBE": 3.9, "PBEsol": 4.67}, "binding against two clusters, of 2 and 2 atoms": {"r²SCAN+rVV10": 0.67, "RPBE": 0.62, "PBEsol": 0.65}}, "agreement_on_the_sign": {"heaped less flat, for the whole cluster (positive if flat is lower)": "all 3 methods agree", "binding per atom, against lone adatoms": "all 3 methods agree"}, "changes_of_form": ["In r²SCAN+rVV10 in VASP the flat cluster gave no value.", "In r²SCAN+rVV10 in VASP the heaped cluster gave no value."], "structures_in_r²SCAN+rVV10": {"surface_cell_ang": [[10.79, 0.0], [5.39, 9.34]], "flat": {"shape": "planar", "raised_atoms": 0, "distances_between_neighbours_ang": [2.7, 2.71, 2.76, 2.76], "each_atom's_nearest_in_the_slab_ang": ["Ru 2.55, Ru 2.57, Ru 2.57", "Ru 2.46, Ru 2.49, Ru 2.52", "Ru 2.50, Ru 2.51, Ru 2.53", "Ru 2.49, Ru 2.52, Ru 2.52"], "heights_over_the_clean_slab's_highest_atom_but_H_ang": [2.06, 1.91, 1.98, 1.96], "largest_move_of_a_slab_atom_but_H_ang": 0.1, "bader_charge_e": 4.42, "atoms'_Hirshfeld_moments_muB": [0.0, 0.0, 0.0, 0.0], "moment_of_the_cell_muB": 0.0, "work_function_eV": 4.47, "binding_within_the_cluster_lifted_off_and_frozen_eV": 5.66, "binding_of_that_frozen_cluster_to_the_slab_eV": 12.96, "distance_to_its_periodic_image_ang": 5.3, "atoms_from_its_middle_ang": ["Al -0.32 0.56 0.08", "Al 1.01 2.97 -0.07", "Al -1.72 -1.75 0.00", "Al 1.03 -1.78 -0.01"], "nearest_slab_atoms_ang": ["Ru 0.99 4.55 -1.95", "Ru -0.41 2.13 -1.93", "Ru 2.42 -2.57 -1.94", "Ru -3.09 -2.57 -1.93", "Ru -1.72 -0.16 -1.95", "Ru -0.35 -2.60 -1.95", "Ru 2.43 2.08 -1.95", "Ru 1.04 -0.19 -1.96"]}, "heaped": {"shape": "three-dimensional", "raised_atoms": 1, "distances_between_neighbours_ang": [2.56, 2.56, 2.56, 3.19, 3.2, 3.21], "each_atom's_nearest_in_the_slab_ang": ["Ru 4.05", "Ru 2.41, Ru 2.61, Ru 2.62", "Ru 2.42, Ru 2.61, Ru 2.61", "Ru 2.41, Ru 2.61, Ru 2.62"], "heights_over_the_clean_slab's_highest_atom_but_H_ang": [3.78, 2.01, 2.01, 2.01], "largest_move_of_a_slab_atom_but_H_ang": 0.08, "bader_charge_e": 3.11, "atoms'_Hirshfeld_moments_muB": [0.0, 0.0, 0.0, 0.0], "moment_of_the_cell_muB": 0.0, "work_function_eV": 4.44, "binding_within_the_cluster_lifted_off_and_frozen_eV": 6.08, "binding_of_that_frozen_cluster_to_the_slab_eV": 10.84, "distance_to_its_periodic_image_ang": 7.6, "atoms_from_its_middle_ang": ["Al 0.00 0.00 1.33", "Al -1.60 -0.92 -0.44", "Al 0.00 1.85 -0.44", "Al 1.60 -0.92 -0.44"], "nearest_slab_atoms_ang": ["Ru -2.76 -1.59 -2.45", "Ru 2.76 -1.59 -2.45", "Ru 0.00 3.19 -2.45", "Ru 1.39 0.80 -2.39", "Ru -1.39 0.80 -2.39", "Ru 0.00 -1.60 -2.39"]}}, "lone_adatom": {"binding_against_the_free_atom_eV": {"r²SCAN+rVV10": 4.5, "RPBE": 3.74, "PBEsol": 4.5}, "in_r²SCAN+rVV10": {"each_atom's_nearest_in_the_slab_ang": ["Ru 2.46, Ru 2.46, Ru 2.46"], "heights_over_the_clean_slab's_highest_atom_but_H_ang": [1.84], "largest_move_of_a_slab_atom_but_H_ang": 0.1, "bader_charge_e": 1.17, "atoms'_Hirshfeld_moments_muB": [0.0], "moment_of_the_cell_muB": 0.0, "work_function_eV": 4.79}}, "free_atom's_unpaired_electrons": {"r²SCAN+rVV10": 1.0, "RPBE": 1.0, "PBEsol": 1.0, "r²SCAN+rVV10 in VASP": 1.0}, "bulk_metal_cohesive_energy_eV": {"r²SCAN+rVV10": 3.74, "RPBE": 3.16, "PBEsol": 3.81}, "clean_slab_in_r²SCAN+rVV10": {"work_function_eV": 5.15}, "other_runs": "Those of the lone adatom, the clean slab and the other references are in this pair's record of two atoms, and each smaller cluster's in its own.", "notes_on_the_results": {"doubts": ["With 4 Al a learned potential gave a lower structure that came too near its periodic image, such as an endless chain, so a larger cell may hold a lower and longer shape.", "The program questioned the state or energy of the heaped cluster in r²SCAN+rVV10 (unconfirmed_nonmagnetic_state)."]}, "run_times": ["search for a cluster's structures on the learned potential PET-MAD-S v1.6.0 (68 atoms): 465 s on 8 vCPUs (AMD EPYC).", "search for a cluster's structures on the learned potential PET-OMat-S v1.0.0 (68 atoms): 156 s on 8 vCPUs (AMD EPYC).", "r²SCAN+rVV10 points of a first look at a cluster (first steps chosen on PET-MAD-S v1.6.0, corrected to them), in our DFT code, 8 runs (68 atoms): 88 to 130 s each on 8 vCPUs (AMD EPYC).", "r²SCAN+rVV10 points of a first look at a cluster (first steps chosen on PET-OMat-S v1.0.0, corrected to them), in our DFT code, 8 runs (68 atoms): 87 to 155 s each on 8 vCPUs (AMD EPYC).", "r²SCAN+rVV10 points that relax a cluster, with the search for lower states (first steps chosen on PET-MAD-S v1.6.0, corrected to them), in our DFT code, 2 runs (68 atoms): 1,246 to 1,656 s each on 16 vCPUs (AMD EPYC).", "r²SCAN+rVV10 points that relax a cluster, with the search for lower states (first steps chosen on PET-OMat-S v1.0.0, corrected to them), in our DFT code (68 atoms): 1,154 s on 16 vCPUs (AMD EPYC).", "RPBE points that relax a cluster, with the search for lower states (first steps chosen on PET-MAD-S v1.6.0, corrected to them), in our DFT code, 2 runs (68 atoms): 288 to 378 s each on 16 vCPUs (AMD EPYC).", "PBEsol points that relax a cluster, with the search for lower states (first steps chosen on PET-MAD-S v1.6.0, corrected to them), in our DFT code, 2 runs (68 atoms): 290 to 463 s each on 16 vCPUs (AMD EPYC).", "r²SCAN+rVV10 single points of a cluster lifted off its slab, with the search for lower states, in our DFT code, 2 runs (4 atoms): 130 to 143 s each on 8 vCPUs (AMD EPYC)."]}